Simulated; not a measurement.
{"property": "local vibrational modes of a defect", "host": "monoclinic HfO₂", "formula": "HfO2", "defect": "Zr on a site of Hf paired with an interstitial H", "symbol": "Zr_Hf–H_i", "charge": "-1", "space_group_of_the_host": "P2_1/c", "series": ["Local modes of an interstitial H paired with another defect, in monoclinic HfO₂", "Local modes of Zr_Hf–H_i in monoclinic HfO₂, by charge", "Local modes of Zr_Hf–H_i(-1) across hosts"], "method": "Every value is calculated by DFT, and not measured, in the plane-wave PAW program VASP 6.6.1, and is in the meta-GGA r²SCAN unless it's under another method's name. The cell has 96 sites, on the lattice of r²SCAN in our DFT code, with one mean-value k-point, a cutoff of 500 eV and the PAW files H_GW, Hf_sv_GW, O_GW_new and Zr_sv_GW. Its charge has a uniform background, and its forces no correction for that. Each run began with a rough one in PBEsol, from neutral atoms, whose mismatch in charge can set off a BRMIX warning there. The form and spin that it starts from were the lowest at this charge in HSE06, in a search of many sites, shapes and spins in our DFT code, on an earlier build, in which this charge is stable for some Fermi levels. That leaves out states whose carrier spreads into the host's bands. Such a search misses a lower form in about 4% of cases. r²SCAN relaxed that start, and moved the light atom (H#1) by ±0.02 Å along three axes. The other force constants began as the perfect supercell's in r²SCAN, with guessed springs for new bonds. Those that a local mode needs were then calculated, by further moves along it, until at least 95% of it lay along calculated moves. That analysis is by our own code. To compare methods, the screened hybrid HSE06 and the GGAs PBEsol and RPBE were each set to relax the defect in that cell, and to move it there along the highest of those modes, up to three (only the highest of a degenerate set), allowing for a small change in their shape. All keep that one lattice. Each method's own would change its values. There is no dispersion term, spin–orbit coupling, temperature or zero-point expansion of the lattice.", "lab_check": "For modes of H, r²SCAN passed a check against 43 measured lines, mostly stretches, in Si, Ge, III–V and II–VI compounds and oxides. Taking the anharmonic fundamental where one is given, it was 3.3% off on average and 12% at worst, and its changes between defects in one host were 15% off, with the right sign in all 61 that were over 3%. Ten of those stretches have only a harmonic value, which was 5% too high on average. With the same anharmonic shifts, HSE06 was about 4% off (mostly too high), PBEsol 6% (mostly too low) and RPBE 3%. Over both H and heavier atoms, 45 isotope shifts were 4.6% off. Most of the measured lines were read in abstracts, reviews and tables, and no mode in a gap of the host's bands was among them.", "known_error": "In 95 defects in oxides, nitrides and other crystals with wide gaps, a cell of about twice this size changed local modes by 0.5% on average and 2.6% at most, but for one that relaxed otherwise. A 2×2×2 k-mesh changed those of about 120 defects by 0.2% on average and 3% at most. Harder PAW files at 950 eV changed 115 defects' modes by 0.5% on average and 7% at most. Moving every atom changed three defects' by at most 0.2%. A mode near a band's edge can count as local in one cell and not in another, and one can be missed if it's weakly localised, above all in a gap, or if it lies mostly on a displaced neighbour. Under 1,000 cm⁻¹ HSE06's values, which come from its forces, are now and then rough. ", "definitions": "A local mode here lies outside the perfect crystal's phonon bands (over 1% above their top, or in a gap and 2.5% clear of them), and has at least 30% of its kinetic energy on the light atoms and their neighbours. The defect's other atoms may have modes of their own, which are given apart, and only where they were calculated and lie over 2% above the bands. The point group is that of the atoms within about 3 Å of the defect, to 0.05 Å. Modes that it makes degenerate are given as one, at their mean, since the cell's shape and its k-points can split them, and can lower the point group too. Wavenumbers are harmonic unless they're called anharmonic, and are for each element's commonest isotope. Whether a mode shows in infrared absorption or Raman scattering isn't calculated. A light atom's force constants and own wavenumbers are with every other atom held, along its three principal axes, and aren't lines of a spectrum. Its quartiles are those of the wavenumbers among which its kinetic energy along that axis is shared once all atoms move. Inside the host's bands these are rough, since they rest mostly on the perfect crystal's force constants, and are no sharp lines. A small v is a vacancy.", "notes": ["PBEsol has no values, as by our test it relaxed to another structure, or put the unpaired electrons elsewhere."], "structure_in_r²SCAN": {"shape": "One H lies between the sites, with 1 Hf at 1.98 Å, 1 Zr at 1.98 Å and 4 O at 2.14 to 2.24 Å. One Zr lies on a 7-fold site of Hf, with 1 H at 1.98 Å and 7 O at 2.06 to 2.36 Å. Those two atoms are 1.98 Å apart.", "point_group": "C1", "atoms_Å": {"H#1": "0.000 0.000 0.000", "Hf#2": "-0.521 0.100 1.906", "Zr#3": "-0.052 -1.914 -0.514", "O#4": "1.312 -0.737 -1.523", "O#5": "-1.880 -0.994 0.435", "O#6": "-1.255 1.664 0.618", "O#7": "0.583 -1.586 1.470", "Hf#8": "-2.274 0.531 -0.999"}, "largest_force_left_eV/Å": 0.008}, "electrons_in_r²SCAN": {"net_spin_μB": 0, "least_gap_within_one_spin_at_the_k_point_eV": 3.78, "energies_of_other_net_spins_above_it_unrelaxed_eV": {"2 μB": 3.99}}, "top_of_the_host's_phonon_bands_in_r²SCAN": "820 cm⁻¹, from the force constants of a perfect cell of 144 sites. Those lack the long-range field of the longest longitudinal optical waves, which may lie higher, or in a gap. Without that field a gap among the optical bands can also close, and a mode in it then isn't listed.", "local_modes": [{"r²SCAN_wavenumber_cm⁻¹": 1516, "degeneracy": 1, "lies": "85% above the host's phonon bands", "shares_of_its_kinetic_energy": {"H#1": 0.98}, "moves_for_a_longest_of_1": {"H#1": "-0.61 0.40 0.69"}, "changes_of_bonds_with_those_moves": {"H#1–Hf#2": -0.84, "H#1–Zr#3": 0.55, "H#1–O#4": 1.02, "H#1–O#5": -0.49, "H#1–O#6": -0.87, "H#1–Hf#8": -0.36}, "isotopes_in_r²SCAN": [{"change": "D in place of H at H#1", "wavenumber_cm⁻¹": 1086, "shift_cm⁻¹": -429.7, "ratio_of_H's_to_D's": 1.396}], "by_method_cm⁻¹": {"r²SCAN": 1516, "HSE06": 1494, "RPBE": 1512}, "methods'_range_as_%_of_their_mean": 1.5}, {"r²SCAN_wavenumber_cm⁻¹": 1398, "degeneracy": 1, "lies": "70% above the host's phonon bands", "shares_of_its_kinetic_energy": {"H#1": 0.98}, "moves_for_a_longest_of_1": {"H#1": "0.23 0.91 -0.33"}, "changes_of_bonds_with_those_moves": {"H#1–Hf#2": 0.34, "H#1–Zr#3": 0.81, "H#1–O#5": 0.7, "H#1–O#6": -0.49, "H#1–O#7": 0.82, "H#1–Hf#8": -0.12}, "isotopes_in_r²SCAN": [{"change": "D in place of H at H#1", "wavenumber_cm⁻¹": 1002, "shift_cm⁻¹": -395.4, "ratio_of_H's_to_D's": 1.394}], "by_method_cm⁻¹": {"r²SCAN": 1398, "HSE06": 1402, "RPBE": 1370}, "methods'_range_as_%_of_their_mean": 2.3}, {"r²SCAN_wavenumber_cm⁻¹": 992, "degeneracy": 1, "lies": "21% above the host's phonon bands", "shares_of_its_kinetic_energy": {"H#1": 0.79, "O#5": 0.09, "O#7": 0.07}, "moves_for_a_longest_of_1": {"H#1": "0.76 0.04 0.64", "O#5": "-0.05 -0.05 0.05", "O#7": "-0.03 0.06 -0.02"}, "changes_of_bonds_with_those_moves": {"H#1–Hf#2": -0.42, "H#1–Zr#3": 0.23, "H#1–O#5": 0.63, "H#1–O#6": 0.24, "H#1–O#7": -0.65, "H#1–Hf#8": 0.93}, "isotopes_in_r²SCAN": [{"change": "D in place of H at H#1", "no_value": "It then mixes with other modes, or no longer counts as local."}], "by_method_cm⁻¹": {"r²SCAN": 992, "HSE06": 990, "RPBE": 956}, "methods'_range_as_%_of_their_mean": 3.7}], "light_atoms_in_r²SCAN": [{"atom": "H#1", "neighbours_Å": {"Hf#2": 1.978, "Zr#3": 1.982, "O#4": 2.14, "O#5": 2.17, "O#6": 2.174, "O#7": 2.24, "Hf#8": 2.54}, "principal_axes": [{"axis": "-0.61 0.39 0.69", "force_constant_eV/Å²": 8.35, "own_wavenumber_cm⁻¹": 1501, "quartiles_cm⁻¹": [1520, 1520, 1520]}, {"axis": "0.22 0.92 -0.32", "force_constant_eV/Å²": 7.09, "own_wavenumber_cm⁻¹": 1383, "quartiles_cm⁻¹": [1400, 1400, 1400]}, {"axis": "0.76 0.04 0.65", "force_constant_eV/Å²": 3.1, "own_wavenumber_cm⁻¹": 915, "quartiles_cm⁻¹": [990, 990, 990]}], "harmonic_zero_point_energy_saved_by_D_meV": 68}], "bonds_by_method_Å": {"H#1–Hf#2": {"r²SCAN": 1.978, "HSE06": 2.009, "RPBE": 1.983}}, "host_crystal": {"primitive_cell_Å": ["5.1136 0.0000 -0.0068", "0.0000 5.1816 0.0000", "-0.8647 0.0000 5.2237"], "supercell_matrices": {"96 sites": [[0, 0, -2], [2, 0, 1], [-1, -2, 0]]}}, "run_times": ["r²SCAN relaxation, force constants and local modes, in VASP, in the small cell (97 atoms): 2,115 s on 16 vCPUs (AMD EPYC).", "HSE06 relaxation and displacements, in VASP, in the small cell (97 atoms): 7,783 s on 32 vCPUs (Intel Xeon).", "PBEsol relaxation and displacements, in VASP, in the small cell (97 atoms): 1,097 s on 16 vCPUs (AMD EPYC).", "RPBE relaxation and displacements, in VASP, in the small cell (97 atoms): 1,279 s on 16 vCPUs (AMD EPYC).", "r²SCAN single point at another spin, in VASP, in the small cell (97 atoms): 175 s on 32 vCPUs (AMD EPYC)."]}